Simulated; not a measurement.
{"formula": "Ca2Ni4Ge3", "space_group": "Cmce", "property": "Bader charges", "method": {"name": "r²SCAN, with Bader's analysis of the density", "program": "our DFT code", "known_error": "In our tests on over 100 crystals, our DFT code's and VASP's mean charges of an element differed by 0.01 e in the median, and by about 0.3 e at most, in perchlorates, where our DFT code's match a calculation with all the electrons."}, "notes": ["Sites are numbered by element in the order of the structure's list, and are given only where an element's atoms differ by 0.05 e or more.", "A Bader charge is not an oxidation state: in a salt it's usually smaller, and in an alloy it also counts how the atoms share the space.", "Our own script averages the atoms' charges, and gives any maximum of the density on a bond between two like atoms of a non-metal or metalloid to those atoms.", "Electrons between the atoms, as in an electride, count as an atom's unless the density has a maximum there."], "values": {"mean_charges_e": {"Ca": 1.32, "Ni": -0.38, "Ge": -0.37}, "charges_of_unlike_sites_e": {"Ni1": -0.41, "Ni2": -0.35, "Ge1": -0.62, "Ge2": -0.25}, "mean_basin_volumes_Å3": {"Ca": 12.5, "Ni": 14.8, "Ge": 18.2}}, "structure": {"cell": {"a": 5.453, "b": 14.658, "c": 6.949}, "sites": [["Ca", "8f", 0, 0.1018, 0.4079], ["Ni", "8e", 0.25, 0.4254, 0.25], ["Ni", "8f", 0, 0.1752, 0.0039], ["Ge", "4a", 0, 0, 0], ["Ge", "8e", 0.25, 0.2627, 0.25]], "relaxed_in": "r²SCAN", "starting_structure": "a guess, made by putting other elements into a known structure and scaling its cell"}, "ground_state": {"method": "r²SCAN", "program": "our DFT code", "energy_above_hull_meV_per_atom": 108, "magnetic_order": "none"}, "run_times": {"this_property": ["Our DFT code, r²SCAN single point with Bader charges (18 atoms, 320 k-points): 32 s on 16 vCPUs (Intel Xeon)."]}}